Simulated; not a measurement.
{"series": "Diffusion of Ta along interfaces of Ru (hcp)", "what_changes": "the liner or cap", "about": "These values are gathered from the members' own records, and the series may have further members that aren't given here. A pair of members is compared in the methods that have both. The methods disagree on it if two put it in opposite orders, each by more than any stated margin, and it's otherwise too close to tell if one is within that margin. Signs are counted likewise. A percentage is null where the mean size is within the margin. Agreement between methods doesn't show that they're right.", "quantities": [{"quantity": "activation energy in the easiest direction, in eV", "methods_and_checks": [{"for": ["coincidence interface of Ru(0001) with N-terminated TiN(111)", "coincidence interface of Ru(0001) with N-terminated WC-type TaN(0001)", "coincidence interface of Ru(0001) with N-terminated wurtzite AlN(000-1)", "coincidence interface of Ru(0001) with O-terminated α-quartz SiO2(0001)", "coincidence interface of Ru(0001) with Si-terminated 3C-SiC(111)", "coincidence interface of Ru(0001) with Ta-terminated WC-type TaN(0001)", "coincidence interface of Ru(0001) with Ti(0001)", "coincidence interface of Ru(0001) with Ti-terminated TiN(111)", "coincidence interface of Ru(0001) with TiN(001)", "coincidence interface of Ru(0001) with bcc Ta(110)", "coincidence interface of Ru(0001) with β-Si3N4(0001)"], "about": "r²SCAN forms and saddles in the DFT code, from a learned potential's search, with the other methods as single points on those structures, scaled to their own lattices. They're at 0 K, with one defect in a small periodic cell. Each activation energy counts from the lowest state in its own cell, so an interface that binds the mover can have a higher one than the crystal and still carry more. H, B, C, N and O were made to travel only as interstitials. Guests weren't tried inside the liner or cap. This sort missed its lab check, of activation energies along wires' interfaces. Differences between liners or caps were off by 0.39 eV, or 128% of their measured size. Real liners and caps are often amorphous, and ours are crystals."}, {"for": ["coincidence interface of Ru(0001) with two sheets of graphene"], "about": "r²SCAN+rVV10 forms and saddles in the DFT code, from a learned potential's search, with the other methods as single points on those structures, scaled to their own lattices. They're at 0 K, with one defect in a small periodic cell. Each activation energy counts from the lowest state in its own cell, so an interface that binds the mover can have a higher one than the crystal and still carry more. H, B, C, N and O were made to travel only as interstitials. Guests weren't tried inside the liner or cap. This sort missed its lab check, of activation energies along wires' interfaces. Differences between liners or caps were off by 0.39 eV, or 128% of their measured size. Real liners and caps are often amorphous, and ours are crystals."}], "members": [{"member": "coincidence interface of Ru(0001) with N-terminated TiN(111)", "r²SCAN": 3.54, "PBEsol": 4.0, "RPBE": 3.27}, {"member": "coincidence interface of Ru(0001) with N-terminated WC-type TaN(0001)", "r²SCAN": 3.38, "PBEsol": 3.78}, {"member": "coincidence interface of Ru(0001) with N-terminated wurtzite AlN(000-1)", "note": "For Ta in place of Ru, with one Ru vacancy, at the interface: at its highest point in either direction the two sides have sheared by 0.4 Å, which one defect couldn't do to a wide interface, so that barrier may depend on the cell's width.", "r²SCAN": 3.61, "PBEsol": 3.97, "RPBE": 3.32}, {"member": "coincidence interface of Ru(0001) with O-terminated α-quartz SiO2(0001)", "note": "For Ta as an interstitial, or on a site beside an interstitial Ru atom, at the interface: in this narrow cell it can travel through its periodic image, by a closed row of displaced atoms or by leaving a part of itself behind, which is no lone defect's route. Such forms, and the hops whose proposed paths do so, were set aside, though one such form lies 0.16 eV lower in r²SCAN, at the relaxations' settings. For Ta as an interstitial, or on a site beside an interstitial Ru atom, at the interface: the host can rebuild around it into a structure that is 0.33 eV lower in r²SCAN, at the relaxations' settings. That was set aside, so its forms here are only metastable, and a route through rebuilt ones might have a lower top. For Ta as an interstitial, or on a site beside an interstitial Ru atom, at the interface: its highest hop along [2-1-10] moves 7 atoms at once, by 8.8 Å in all, in a cell only 9.8 Å wide, so its barrier may depend on that width.", "PBEsol": 3.17, "RPBE": 2.85}, {"member": "coincidence interface of Ru(0001) with Si-terminated 3C-SiC(111)", "r²SCAN": 4.74, "PBEsol": 4.88, "RPBE": 4.46}, {"member": "coincidence interface of Ru(0001) with Ta-terminated WC-type TaN(0001)", "note": "For Ta in place of Ru, with one Ru vacancy, at the interface: the host can rebuild around it into a structure that is 0.34 eV lower in r²SCAN, at the relaxations' settings. That was set aside, so its forms here are only metastable, and a route through rebuilt ones might have a lower top.", "r²SCAN": 3.89, "PBEsol": 4.16, "RPBE": 3.66}, {"member": "coincidence interface of Ru(0001) with Ti(0001)", "note": "For Ta in place of Ru, with one Ru vacancy, at the interface: at its highest point in either direction the two sides have sheared by 0.4 Å, which one defect couldn't do to a wide interface, so that barrier may depend on the cell's width. For Ta in place of Ru, with one Ru vacancy, at the interface: the host can rebuild around it into a structure that is 1.68 eV lower in r²SCAN, at the relaxations' settings. That was set aside, so its forms here are only metastable, and a route through rebuilt ones might have a lower top. For Ta as an interstitial, or on a site beside an interstitial Ru atom, at the interface: at its highest point in either direction the two sides have sheared by 0.4 Å, which one defect couldn't do to a wide interface, so that barrier may depend on the cell's width. For Ta as an interstitial, or on a site beside an interstitial Ru atom, at the interface: the host can rebuild around it into a structure that is 1.51 eV lower in r²SCAN, at the relaxations' settings. That was set aside, so its forms here are only metastable, and a route through rebuilt ones might have a lower top.", "r²SCAN": 3.61, "PBEsol": 3.6, "RPBE": 3.39}, {"member": "coincidence interface of Ru(0001) with Ti-terminated TiN(111)", "r²SCAN": 4.22, "PBEsol": 4.55, "RPBE": 3.98}, {"member": "coincidence interface of Ru(0001) with TiN(001)", "r²SCAN": 3.58, "PBEsol": 4.06, "RPBE": 3.39}, {"member": "coincidence interface of Ru(0001) with bcc Ta(110)", "note": "For Ta in place of Ru, with one Ru vacancy, at the interface: the host can rebuild around it into a structure that is 0.69 eV lower in r²SCAN, at the relaxations' settings. That was set aside, so its forms here are only metastable, and a route through rebuilt ones might have a lower top.", "r²SCAN": 3.74, "PBEsol": 3.97, "RPBE": 3.49}, {"member": "coincidence interface of Ru(0001) with two sheets of graphene", "note": "For Ta on a site, at the interface: in RPBE+D4, the program warns that its dispersion energy in the cell without the defect may not compare with other structures'. For Ta on a site, at the interface: in RPBE+D4, the program warns that its dispersion energy at its lowest form may not compare with other structures'. For Ta in place of Ru, with one Ru vacancy, at the interface: in RPBE+D4, the program warns that its dispersion energy in the cell without the defect may not compare with other structures'. For Ta in place of Ru, with one Ru vacancy, at the interface: in RPBE+D4, the program warns that its dispersion energy at its lowest form may not compare with other structures'. For Ta in place of Ru, with one Ru vacancy, at the interface: in RPBE+D4, the program warns that its dispersion energy at its highest point along [2-1-10] may not compare with other structures'.", "r²SCAN+rVV10": 3.39, "rev-vdW-DF2": 3.27, "RPBE+D4": 3.46}, {"member": "coincidence interface of Ru(0001) with β-Si3N4(0001)", "r²SCAN": 3.8, "PBEsol": 3.88, "RPBE": 3.5}]}, {"quantity": "segregation energy of the lowest state, in eV (negative where it's bound)"}, {"quantity": "activation energy in the easiest direction less the perfect crystal's, in eV", "methods_and_checks": [{"for": ["coincidence interface of Ru(0001) with N-terminated TiN(111)", "coincidence interface of Ru(0001) with N-terminated WC-type TaN(0001)", "coincidence interface of Ru(0001) with N-terminated wurtzite AlN(000-1)", "coincidence interface of Ru(0001) with O-terminated α-quartz SiO2(0001)", "coincidence interface of Ru(0001) with Si-terminated 3C-SiC(111)", "coincidence interface of Ru(0001) with Ta-terminated WC-type TaN(0001)", "coincidence interface of Ru(0001) with Ti(0001)", "coincidence interface of Ru(0001) with Ti-terminated TiN(111)", "coincidence interface of Ru(0001) with TiN(001)", "coincidence interface of Ru(0001) with bcc Ta(110)", "coincidence interface of Ru(0001) with β-Si3N4(0001)"], "about": "r²SCAN forms and saddles in the DFT code, from a learned potential's search, with the other methods as single points on those structures, scaled to their own lattices. They're at 0 K, with one defect in a small periodic cell. Each activation energy counts from the lowest state in its own cell, so an interface that binds the mover can have a higher one than the crystal and still carry more. H, B, C, N and O were made to travel only as interstitials. Guests weren't tried inside the liner or cap. This sort missed its lab check, of activation energies along wires' interfaces. Differences between liners or caps were off by 0.39 eV, or 128% of their measured size. Real liners and caps are often amorphous, and ours are crystals."}, {"for": ["coincidence interface of Ru(0001) with two sheets of graphene"], "about": "r²SCAN+rVV10 forms and saddles in the DFT code, from a learned potential's search, with the other methods as single points on those structures, scaled to their own lattices. They're at 0 K, with one defect in a small periodic cell. Each activation energy counts from the lowest state in its own cell, so an interface that binds the mover can have a higher one than the crystal and still carry more. H, B, C, N and O were made to travel only as interstitials. Guests weren't tried inside the liner or cap. This sort missed its lab check, of activation energies along wires' interfaces. Differences between liners or caps were off by 0.39 eV, or 128% of their measured size. Real liners and caps are often amorphous, and ours are crystals."}], "members": [{"member": "coincidence interface of Ru(0001) with N-terminated TiN(111)", "r²SCAN": -1.55, "PBEsol": -1.36, "RPBE": -1.47}, {"member": "coincidence interface of Ru(0001) with N-terminated WC-type TaN(0001)", "r²SCAN": -1.71, "PBEsol": -1.59, "RPBE": -1.77}, {"member": "coincidence interface of Ru(0001) with N-terminated wurtzite AlN(000-1)", "note": "For Ta in place of Ru, with one Ru vacancy, at the interface: at its highest point in either direction the two sides have sheared by 0.4 Å, which one defect couldn't do to a wide interface, so that barrier may depend on the cell's width.", "r²SCAN": -1.48, "PBEsol": -1.39, "RPBE": -1.43}, {"member": "coincidence interface of Ru(0001) with O-terminated α-quartz SiO2(0001)", "note": "For Ta as an interstitial, or on a site beside an interstitial Ru atom, at the interface: in this narrow cell it can travel through its periodic image, by a closed row of displaced atoms or by leaving a part of itself behind, which is no lone defect's route. Such forms, and the hops whose proposed paths do so, were set aside, though one such form lies 0.16 eV lower in r²SCAN, at the relaxations' settings. For Ta as an interstitial, or on a site beside an interstitial Ru atom, at the interface: the host can rebuild around it into a structure that is 0.33 eV lower in r²SCAN, at the relaxations' settings. That was set aside, so its forms here are only metastable, and a route through rebuilt ones might have a lower top. For Ta as an interstitial, or on a site beside an interstitial Ru atom, at the interface: its highest hop along [2-1-10] moves 7 atoms at once, by 8.8 Å in all, in a cell only 9.8 Å wide, so its barrier may depend on that width.", "PBEsol": -2.19, "RPBE": -1.9}, {"member": "coincidence interface of Ru(0001) with Si-terminated 3C-SiC(111)", "r²SCAN": -0.35, "PBEsol": -0.48, "RPBE": -0.29}, {"member": "coincidence interface of Ru(0001) with Ta-terminated WC-type TaN(0001)", "note": "For Ta in place of Ru, with one Ru vacancy, at the interface: the host can rebuild around it into a structure that is 0.34 eV lower in r²SCAN, at the relaxations' settings. That was set aside, so its forms here are only metastable, and a route through rebuilt ones might have a lower top.", "r²SCAN": -1.2, "PBEsol": -1.2, "RPBE": -1.09}, {"member": "coincidence interface of Ru(0001) with Ti(0001)", "note": "For Ta in place of Ru, with one Ru vacancy, at the interface: at its highest point in either direction the two sides have sheared by 0.4 Å, which one defect couldn't do to a wide interface, so that barrier may depend on the cell's width. For Ta in place of Ru, with one Ru vacancy, at the interface: the host can rebuild around it into a structure that is 1.68 eV lower in r²SCAN, at the relaxations' settings. That was set aside, so its forms here are only metastable, and a route through rebuilt ones might have a lower top. For Ta as an interstitial, or on a site beside an interstitial Ru atom, at the interface: at its highest point in either direction the two sides have sheared by 0.4 Å, which one defect couldn't do to a wide interface, so that barrier may depend on the cell's width. For Ta as an interstitial, or on a site beside an interstitial Ru atom, at the interface: the host can rebuild around it into a structure that is 1.51 eV lower in r²SCAN, at the relaxations' settings. That was set aside, so its forms here are only metastable, and a route through rebuilt ones might have a lower top.", "r²SCAN": -1.49, "PBEsol": -1.76, "RPBE": -1.36}, {"member": "coincidence interface of Ru(0001) with Ti-terminated TiN(111)", "r²SCAN": -0.88, "PBEsol": -0.81, "RPBE": -0.77}, {"member": "coincidence interface of Ru(0001) with TiN(001)", "r²SCAN": -1.51, "PBEsol": -1.3, "RPBE": -1.35}, {"member": "coincidence interface of Ru(0001) with bcc Ta(110)", "note": "For Ta in place of Ru, with one Ru vacancy, at the interface: the host can rebuild around it into a structure that is 0.69 eV lower in r²SCAN, at the relaxations' settings. That was set aside, so its forms here are only metastable, and a route through rebuilt ones might have a lower top.", "r²SCAN": -1.36, "PBEsol": -1.4, "RPBE": -1.25}, {"member": "coincidence interface of Ru(0001) with two sheets of graphene", "note": "For Ta on a site, at the interface: in RPBE+D4, the program warns that its dispersion energy in the cell without the defect may not compare with other structures'. For Ta on a site, at the interface: in RPBE+D4, the program warns that its dispersion energy at its lowest form may not compare with other structures'. For Ta in place of Ru, with one Ru vacancy, at the interface: in RPBE+D4, the program warns that its dispersion energy in the cell without the defect may not compare with other structures'. For Ta in place of Ru, with one Ru vacancy, at the interface: in RPBE+D4, the program warns that its dispersion energy at its lowest form may not compare with other structures'. For Ta in place of Ru, with one Ru vacancy, at the interface: in RPBE+D4, the program warns that its dispersion energy at its highest point along [2-1-10] may not compare with other structures'.", "r²SCAN+rVV10": -1.95, "rev-vdW-DF2": -1.83, "RPBE+D4": -2.07}, {"member": "coincidence interface of Ru(0001) with β-Si3N4(0001)", "r²SCAN": -1.29, "PBEsol": -1.48, "RPBE": -1.24}]}, {"quantity": "activation energy of that mover's dilute flux in the easiest direction less the perfect crystal's, in eV (with the segregation energy counted)", "methods_and_checks": [{"for": ["coincidence interface of Ru(0001) with N-terminated TiN(111)", "coincidence interface of Ru(0001) with N-terminated WC-type TaN(0001)", "coincidence interface of Ru(0001) with N-terminated wurtzite AlN(000-1)", "coincidence interface of Ru(0001) with O-terminated α-quartz SiO2(0001)", "coincidence interface of Ru(0001) with Si-terminated 3C-SiC(111)", "coincidence interface of Ru(0001) with Ta-terminated WC-type TaN(0001)", "coincidence interface of Ru(0001) with Ti(0001)", "coincidence interface of Ru(0001) with Ti-terminated TiN(111)", "coincidence interface of Ru(0001) with TiN(001)", "coincidence interface of Ru(0001) with bcc Ta(110)", "coincidence interface of Ru(0001) with β-Si3N4(0001)"], "about": "r²SCAN forms and saddles in the DFT code, from a learned potential's search, with the other methods as single points on those structures, scaled to their own lattices. They're at 0 K, with one defect in a small periodic cell. Each activation energy counts from the lowest state in its own cell, so an interface that binds the mover can have a higher one than the crystal and still carry more. H, B, C, N and O were made to travel only as interstitials. Guests weren't tried inside the liner or cap. This sort missed its lab check, of activation energies along wires' interfaces. Differences between liners or caps were off by 0.39 eV, or 128% of their measured size. Real liners and caps are often amorphous, and ours are crystals."}, {"for": ["coincidence interface of Ru(0001) with two sheets of graphene"], "about": "r²SCAN+rVV10 forms and saddles in the DFT code, from a learned potential's search, with the other methods as single points on those structures, scaled to their own lattices. They're at 0 K, with one defect in a small periodic cell. Each activation energy counts from the lowest state in its own cell, so an interface that binds the mover can have a higher one than the crystal and still carry more. H, B, C, N and O were made to travel only as interstitials. Guests weren't tried inside the liner or cap. This sort missed its lab check, of activation energies along wires' interfaces. Differences between liners or caps were off by 0.39 eV, or 128% of their measured size. Real liners and caps are often amorphous, and ours are crystals."}], "members": [{"member": "coincidence interface of Ru(0001) with N-terminated TiN(111)", "r²SCAN": -3.35, "PBEsol": -3.34, "RPBE": -3.19}, {"member": "coincidence interface of Ru(0001) with N-terminated WC-type TaN(0001)", "r²SCAN": -3.5, "PBEsol": -3.43, "RPBE": -3.4}, {"member": "coincidence interface of Ru(0001) with N-terminated wurtzite AlN(000-1)", "note": "For Ta in place of Ru, with one Ru vacancy, at the interface: at its highest point in either direction the two sides have sheared by 0.4 Å, which one defect couldn't do to a wide interface, so that barrier may depend on the cell's width.", "r²SCAN": -2.95, "PBEsol": -2.95, "RPBE": -2.72}, {"member": "coincidence interface of Ru(0001) with O-terminated α-quartz SiO2(0001)", "note": "For Ta as an interstitial, or on a site beside an interstitial Ru atom, at the interface: in this narrow cell it can travel through its periodic image, by a closed row of displaced atoms or by leaving a part of itself behind, which is no lone defect's route. Such forms, and the hops whose proposed paths do so, were set aside, though one such form lies 0.16 eV lower in r²SCAN, at the relaxations' settings. For Ta as an interstitial, or on a site beside an interstitial Ru atom, at the interface: the host can rebuild around it into a structure that is 0.33 eV lower in r²SCAN, at the relaxations' settings. That was set aside, so its forms here are only metastable, and a route through rebuilt ones might have a lower top. For Ta as an interstitial, or on a site beside an interstitial Ru atom, at the interface: its highest hop along [2-1-10] moves 7 atoms at once, by 8.8 Å in all, in a cell only 9.8 Å wide, so its barrier may depend on that width.", "r²SCAN": -4.36, "PBEsol": -4.37, "RPBE": -3.77}, {"member": "coincidence interface of Ru(0001) with Si-terminated 3C-SiC(111)", "r²SCAN": -1.26, "PBEsol": -1.43, "RPBE": -1.12}, {"member": "coincidence interface of Ru(0001) with Ta-terminated WC-type TaN(0001)", "note": "For Ta in place of Ru, with one Ru vacancy, at the interface: the host can rebuild around it into a structure that is 0.34 eV lower in r²SCAN, at the relaxations' settings. That was set aside, so its forms here are only metastable, and a route through rebuilt ones might have a lower top.", "r²SCAN": -1.41, "PBEsol": -1.42, "RPBE": -1.29}, {"member": "coincidence interface of Ru(0001) with Ti(0001)", "note": "For Ta in place of Ru, with one Ru vacancy, at the interface: at its highest point in either direction the two sides have sheared by 0.4 Å, which one defect couldn't do to a wide interface, so that barrier may depend on the cell's width. For Ta in place of Ru, with one Ru vacancy, at the interface: the host can rebuild around it into a structure that is 1.68 eV lower in r²SCAN, at the relaxations' settings. That was set aside, so its forms here are only metastable, and a route through rebuilt ones might have a lower top. For Ta as an interstitial, or on a site beside an interstitial Ru atom, at the interface: at its highest point in either direction the two sides have sheared by 0.4 Å, which one defect couldn't do to a wide interface, so that barrier may depend on the cell's width. For Ta as an interstitial, or on a site beside an interstitial Ru atom, at the interface: the host can rebuild around it into a structure that is 1.51 eV lower in r²SCAN, at the relaxations' settings. That was set aside, so its forms here are only metastable, and a route through rebuilt ones might have a lower top.", "r²SCAN": -1.73, "PBEsol": -2.02, "RPBE": -1.58}, {"member": "coincidence interface of Ru(0001) with Ti-terminated TiN(111)", "r²SCAN": -1.06, "PBEsol": -1.0, "RPBE": -0.93}, {"member": "coincidence interface of Ru(0001) with TiN(001)", "r²SCAN": -2.14, "PBEsol": -2.04, "RPBE": -2.0}, {"member": "coincidence interface of Ru(0001) with bcc Ta(110)", "note": "For Ta in place of Ru, with one Ru vacancy, at the interface: the host can rebuild around it into a structure that is 0.69 eV lower in r²SCAN, at the relaxations' settings. That was set aside, so its forms here are only metastable, and a route through rebuilt ones might have a lower top.", "r²SCAN": -1.52, "PBEsol": -1.56, "RPBE": -1.4}, {"member": "coincidence interface of Ru(0001) with two sheets of graphene", "note": "For Ta on a site, at the interface: in RPBE+D4, the program warns that its dispersion energy in the cell without the defect may not compare with other structures'. For Ta on a site, at the interface: in RPBE+D4, the program warns that its dispersion energy at its lowest form may not compare with other structures'. For Ta in place of Ru, with one Ru vacancy, at the interface: in RPBE+D4, the program warns that its dispersion energy in the cell without the defect may not compare with other structures'. For Ta in place of Ru, with one Ru vacancy, at the interface: in RPBE+D4, the program warns that its dispersion energy at its lowest form may not compare with other structures'. For Ta in place of Ru, with one Ru vacancy, at the interface: in RPBE+D4, the program warns that its dispersion energy at its highest point along [2-1-10] may not compare with other structures'.", "r²SCAN+rVV10": -2.45, "rev-vdW-DF2": -2.37, "RPBE+D4": -2.55}, {"member": "coincidence interface of Ru(0001) with β-Si3N4(0001)", "r²SCAN": -2.45, "PBEsol": -2.57, "RPBE": -2.31}], "agreement": {"margin": 0.05, "all methods": {"on_each_member's_sign": {"agree": 12, "disagree": 0}, "on_each_pair's_order": {"agree": 53, "disagree": 0, "too_close_to_tell": 2}}, "PBEsol against r²SCAN": {"on_each_member's_sign": {"agree": 11, "disagree": 0}, "on_each_pair's_order": {"agree": 53, "disagree": 0, "too_close_to_tell": 2}, "mean_difference": -0.0364, "mean_absolute_difference_as_percent_of_the_mean_size": 3.4, "mean_absolute_difference_in_changes_between_members_as_percent_of_their_mean_size": 10.2}, "RPBE against r²SCAN": {"on_each_member's_sign": {"agree": 11, "disagree": 0}, "on_each_pair's_order": {"agree": 55, "disagree": 0}, "mean_difference": 0.184, "mean_absolute_difference_as_percent_of_the_mean_size": 7.9, "mean_absolute_difference_in_changes_between_members_as_percent_of_their_mean_size": 8.7}}}]}